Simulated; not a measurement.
{"formula": "BeS", "space_group": "P6_3mc", "property": "Bader charges", "method": {"name": "r²SCAN, with Bader's analysis of the density", "program": "our DFT code", "known_error": "In our tests on over 100 crystals, our DFT code's and VASP's mean charges of an element differed by 0.01 e in the median, and by about 0.3 e at most, in perchlorates, where our DFT code's match a calculation with all the electrons."}, "notes": ["A Bader charge is not an oxidation state: in a salt it's usually smaller, and in an alloy it also counts how the atoms share the space.", "Our own script averages the atoms' charges, and gives any maximum of the density on a bond between two like atoms of a non-metal or metalloid to those atoms.", "The remaining notes are on the crystal's structure and ground state.", "The gap in r²SCAN is typically 20 to 30% too narrow, by our tests."], "values": {"mean_charges_e": {"Be": 1.67, "S": -1.67}, "mean_basin_volumes_Å3": {"Be": 2.0, "S": 26.9}}, "structure": {"cell": {"a": 3.442, "c": 39.393}, "sites": [["Be", "2a", 0, 0, 0], ["Be", "2a", 0, 0, 0.2141], ["Be", "2b", "1/3", "2/3", 0.0714], ["Be", "2b", "1/3", "2/3", 0.2855], ["Be", "2b", "1/3", "2/3", 0.4286], ["Be", "2b", "1/3", "2/3", 0.6428], ["Be", "2b", "1/3", "2/3", 0.857], ["S", "2a", 0, 0, 0.0535], ["S", "2a", 0, 0, 0.2677], ["S", "2b", "1/3", "2/3", 0.1249], ["S", "2b", "1/3", "2/3", 0.339], ["S", "2b", "1/3", "2/3", 0.4821], ["S", "2b", "1/3", "2/3", 0.6963], ["S", "2b", "1/3", "2/3", 0.9107]], "relaxed_in": "r²SCAN", "starting_structure": "a guess, made by putting other elements into another crystal's structure, and relaxing or resizing it with learned potentials"}, "ground_state": {"method": "r²SCAN", "program": "our DFT code", "energy_above_hull_meV_per_atom": 0, "magnetic_order": "none"}, "run_times": {"this_property": ["Our DFT code, r²SCAN single point with Bader charges (28 atoms, 121 k-points): 38 s on 4 vCPUs (AMD EPYC)."]}}